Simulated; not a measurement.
{"formula": "TiZn12", "space_group": "I4/mmm", "property": "plasma frequency and Fermi velocity", "method": {"name": "r²SCAN", "program": "The DFT code and BoltzTraP2 26.3.1", "known_error": "In our tests on 28 metals, its plasma frequencies missed the measured ones by 13% in the median and were mostly too high, most of all in the magnets Fe and FeSn, at 1.7 and 2.6 times the measured."}, "notes": ["BoltzTraP2 interpolated the bands from 2520 irreducible k-points. The sums over the Fermi surface are at 300 K, without spin–orbit coupling. The plasma frequency is Drude's, unscreened. All electrons are taken to have one mean free path λ, which isn't calculated. Correlations that make electrons heavier are left out.", "These are the figures of the magnetic order that is given, and can change much with that order.", "The remaining notes are on the crystal's structure and ground state.", "r²SCAN can give a metal moments that are too large, or that the real one lacks, and can choose the wrong order."], "values": {"plasma_frequency_eV": 3.64, "rms_fermi_velocity_1e5_m_per_s": 5.76, "resistivity_times_mean_free_path_1e-16_ohm_m2": 23.8, "lowest_plasma_frequency_eV": 3.14, "highest_plasma_frequency_eV": 4.48, "resistivity_times_mean_free_path_along_best_axis_1e-16_ohm_m2": 17.4, "resistivity_times_mean_free_path_along_worst_axis_1e-16_ohm_m2": 29.2}, "structure": {"cell": {"a": 8.57, "c": 5.083}, "sites": [["Ti", "2a", 0, 0, 0], ["Zn", "8f", 0.25, 0.25, 0.25], ["Zn", "8i", 0.3495, 0, 0], ["Zn", "8j", 0.2892, 0.5, 0]], "relaxed_in": "r²SCAN", "starting_structure": "a guess, made by putting other elements into another crystal's structure, and relaxing or resizing it with learned potentials"}, "ground_state": {"method": "r²SCAN", "program": "dft", "energy_above_hull_meV_per_atom": 20, "magnetic_order": "antiferromagnetic"}, "notes_on_the_results": {"notes": ["The plasma frequency is 3.14 eV in the ab plane and 4.48 along c, with a root mean square of 3.64. On their own k-mesh, these sums have 0.22 states per eV and atom at the Fermi level.", "The resistivity times λ is 29.2 × 10⁻¹⁶ Ω m² in the ab plane and 17.4 along c, with a harmonic mean of 23.8."]}, "run_times": {"this_property": ["r²SCAN single point with band energies, 14 runs (26 atoms, 250 k-points, spin-polarised): from 35 s (bands at 33 k-points) to 4.8 min (bands at 320 k-points) on 16 vCPUs, summing to 31 min.", "BoltzTraP2, band interpolation and Boltzmann transport, 6 runs (26 atoms, 14 bands): from 5 s (33 irreducible k-points) to 63 s (2,520 irreducible k-points) on 4 vCPUs (AMD EPYC), summing to 1.8 min.", "Together these used 8.5 vCPU-hours."]}}